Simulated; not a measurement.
{"material": "Ce(111) on TiSi-ended Ti₅Si₃(0001) (Mn₅Si₃ structure)", "family": "metal films on silicides and a germanide", "design": {"metal": "Ce(111)", "substrate": "Ti5Si3(0001):TiSi"}, "method": "The DFT code. r²SCAN+rVV10 with PAW at 450 eV, with spin where the film is Fe, Co, Ni or Cr. A film of four planes (six for Ga, Sb and Bi) is strained to share a cell with the ceramic's slab, usually of up to 140 atoms. PET-MAD picks the best of 16 placings, and DFT relaxes the ceramic's upper half and the film's two nearest planes, with the rest of the film rigid. Each material's crystal and surface energy were calculated once beforehand, and aren't among a design's timed runs.", "check_against_measurements": {"summary": "No measurement of wetting was found for these crystals, so the values are unchecked. On insulating oxides and halides, the same method's changes were 0.73 J/m² off, against 0.84 for predicting none.", "properties": {}}, "no_result": "A structure did not settle.", "run_times": ["search of a film's placings with PET-MAD (160 atoms): 205 s on 16 vCPUs (AMD EPYC).", "r²SCAN+rVV10 relaxation of a slab, 7 runs (160 atoms): 5,362 to 6,764 s each on 60 vCPUs (AMD EPYC).", "r²SCAN+rVV10 relaxation of a slab (96 atoms): 103 s on 16 vCPUs (AMD EPYC).", "r²SCAN+rVV10 relaxation of a slab (64 atoms): 4,301 s on 16 vCPUs (Intel Xeon)."]}